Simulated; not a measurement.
{"property": "how strain changes a point defect's energies", "host": "zinc-blende BAs", "formula": "BAs", "defect": "C on a site of As paired with an interstitial H", "symbol": "C_As–H_i", "method": "Plane-wave PAW DFT, in a supercell of 256 sites with one k-point away from Γ, Gaussian smearing of 0.01 eV and no symmetry, at 0 K and without vibrations, dispersion or spin–orbit coupling. Each charge starts from its own lowest site, structure and spin, which a search of many sites, rebonded shapes and random moves had found in r²SCAN and HSE06, without strain and with an older build. HSE06 relaxed the atoms to 0.005 eV/Å without strain, and to 0.01 at each strain of the series. DD-r²SCAN and r²SCAN each moved the atoms again, without strain. Each method has its own lattice and elastic constants, and its cutoff's middle is 510 eV in HSE06, 570 eV in DD-r²SCAN and 570 eV in r²SCAN. DD-r²SCAN is a dielectric-dependent global hybrid on r²SCAN, whose 10.7% of exact exchange is the inverse of r²SCAN's optical permittivity. G₀W₀ gives only the slope of the host's gap, on r²SCAN's orbitals and lattice and among 6×6×6 k-points. Each relaxed cell was searched for lower electronic states, with an open shell's net spin held. A strained one starts from the unstrained structure and magnetic order, so another form may come lower under strain. Dipoles come from the stress less the perfect supercell's, averaged over the defect's own symmetry. Charged formation energies have Kumagai and Oba's correction, with r²SCAN's static permittivity and its slope in the strain. Their dipoles take the band edge's own slope, in place of the program's estimated offset.", "known_error": "Against measurements, and as a share of their mean size, HSE06 missed the volumes of 12 dopants in Si, Ge, GaAs and diamond by 20% on average, the pressure shifts of 16 levels in Si, Ge, GaAs and InP by 19%, and the traceless dipoles of 6 defects in Si and diamond by 26%, with every clear sign right. Most of those levels' shifts are largely the band's own. No other host was checked, and so no oxide or nitride.", "definitions": "Strain and stress are positive in tension. The conventional cell's a lies along x and its b in the plane of x and y, and tensors are listed as xx, yy, zz, yz, xz and xy. The elastic dipole is minus the formation energy's slope in the strain, with the atoms' chemical potentials fixed. The relaxation volume is that energy's slope in the pressure, where 1 Å³ is 6.24 meV/GPa. It's the crystal's change of volume at a fixed number of sites. An atom's listed neighbours are only its nearest, and may leave out bonds that are over about a tenth longer. A charged defect's values depend on where its electrons go, and have the Fermi level tied to the valence band's top unless they name the conduction band. Where a strain splits either edge, dipoles and slopes take its mean, while the series takes the highest valence state and the lowest conduction one. Under biaxial strain the crystal is a film on the named plane with a free face, and under uniaxial stress a bar along the named direction with free sides, both by linear elasticity. Slopes are for the printed orientation under each equivalent plane or direction. The series takes at each sign the one that lowers the energy most, as if the defect could turn. Each charge is oriented and turned by itself, so the difference of two charges' printed slopes needn't be a level's.", "notes": ["In HSE06's lowest form at the charge -1, the H that has 1 B at 1.21 Å also has 1 C at 1.66 Å, at the bond's other end."], "host_crystal": {"space_group": "F-43m", "a_b_c_Å": {"HSE06": [4.771, 4.771, 4.771], "DD-r²SCAN": [4.773, 4.773, 4.773], "r²SCAN": [4.784, 4.784, 4.784]}, "volume_per_atom_Å3": {"HSE06": 13.58, "DD-r²SCAN": 13.59, "r²SCAN": 13.69}, "bulk_modulus_GPa": {"HSE06": 146, "DD-r²SCAN": 145, "r²SCAN": 141}, "elastic_constants_in_HSE06_GPa": {"C11": 296, "C12": 70, "C44": 160}, "band_gap_eV": {"HSE06": 1.82, "DD-r²SCAN": 1.87, "r²SCAN": 1.38}, "gap_under_pressure_meV_per_GPa": {"HSE06": -6.6, "DD-r²SCAN": -6.5, "r²SCAN": -7.1, "G₀W₀": -5.5}, "dipole_to_add_per_unit_charge_for_the_conduction_band_in_HSE06_eV": [-1.0, -1.0, -1.0, 0.0, 0.0, 0.0]}, "states": [{"charge": 0, "net_spin_μB": 0, "structure_in_HSE06": {"point_group_within_0.04_Å": "3m", "in_words": "One H lies between the sites, with 1 C at 1.22 Å and 1 B at 1.41 Å. One C has 1 H at 1.22 Å and 3 B at 1.69 Å, and lies 0.34 Å from a site of As, which in the perfect crystal has 4 neighbours at a mean 2.07 Å.", "nearest_atoms_Å": ["H 0.35 0.35 -0.35", "C -0.35 -0.35 0.35", "B 1.16 1.16 -1.16", "B 0.80 -1.22 1.22", "B -1.22 0.80 1.22", "B -1.22 -1.22 -0.80"]}, "Bader_charges_and_volumes_in_HSE06": "H -0.23 e and 4.3 Å³; C -1.53 e and 13.1 Å³; the perfect host's As -0.20 e and 18.5 Å³; the perfect host's B +0.20 e and 8.7 Å³", "elastic_dipole_eV": {"HSE06": [-7.7, -7.7, -7.7, -4.4, -4.4, 4.4], "DD-r²SCAN": [-7.7, -7.7, -7.7, -4.4, -4.4, 4.4], "r²SCAN": [-7.5, -7.5, -7.5, -4.3, -4.3, 4.3]}, "relaxation_volume_Å3": {"HSE06": -8.5, "DD-r²SCAN": -8.5, "r²SCAN": -8.6}, "slopes_of_the_formation_energy": {"meV_per_%_of_biaxial_strain": {"(0 0 1), (0 1 0), (1 0 0)": {"HSE06": 118, "DD-r²SCAN": 118, "r²SCAN": 116}}, "meV_per_%_of_strain_under_uniaxial_stress": {"[1 1 0], [1 0 -1], [0 1 -1]": {"HSE06": 14, "DD-r²SCAN": 13, "r²SCAN": 13}, "[1 -1 0], [0 1 1], [1 0 1]": {"HSE06": 102, "DD-r²SCAN": 103, "r²SCAN": 101}}}}, {"charge": -1, "net_spin_μB": 1, "structure_in_HSE06": {"point_group_within_0.04_Å": "3m", "in_words": "One C has 3 B at 1.64 Å and 1 H at 1.66 Å, and lies 0.58 Å from a site of As, which in the perfect crystal has 4 neighbours at a mean 2.07 Å. One H lies between the sites, with 1 B at 1.21 Å. The host's other largest moves are B by 0.32 Å, B by 0.32 Å and B by 0.32 Å. The largest moments, in μB, are 0.43 on C and 0.10 on B.", "nearest_atoms_Å": ["H 0.48 -0.48 0.48", "C -0.48 0.48 -0.48", "B 1.18 -1.18 1.18", "B 0.76 1.23 -1.23", "B -1.23 1.23 0.76", "B -1.23 -0.76 -1.23"]}, "Bader_charges_and_volumes_in_HSE06": "C -1.85 e and 14.0 Å³; H -0.46 e and 5.6 Å³", "elastic_dipole_eV": {"HSE06": [-6.5, -6.5, -6.5, -7.4, 7.4, -7.4], "DD-r²SCAN": [-6.3, -6.3, -6.3, -7.5, 7.5, -7.5], "r²SCAN": [-6.3, -6.3, -6.3, -7.3, 7.3, -7.3]}, "relaxation_volume_Å3": {"HSE06": -7.1, "DD-r²SCAN": -7.0, "r²SCAN": -7.2}, "relaxation_volume_with_the_Fermi_level_at_the_conduction_band_Å3": {"HSE06": -6.0, "DD-r²SCAN": -5.9, "r²SCAN": -6.0}, "slopes_of_the_formation_energy": {"meV_per_%_of_biaxial_strain": {"(0 0 1), (0 1 0), (1 0 0)": {"HSE06": 98, "DD-r²SCAN": 97, "r²SCAN": 97}}, "meV_per_%_of_strain_under_uniaxial_stress": {"[1 1 0], [1 0 -1], [0 1 1]": {"HSE06": 124, "DD-r²SCAN": 124, "r²SCAN": 122}, "[1 -1 0], [0 1 -1], [1 0 1]": {"HSE06": -27, "DD-r²SCAN": -29, "r²SCAN": -27}}}}], "levels": [{"transition": "(0/-1)", "above_the_valence_band_eV": {"HSE06": 1.19, "DD-r²SCAN": 1.1, "r²SCAN": 0.84}, "growth_of_its_distance_from_the_valence_band_meV_per_GPa": {"HSE06": 9, "DD-r²SCAN": 9, "r²SCAN": 9}, "growth_of_its_distance_from_the_conduction_band_meV_per_GPa": {"HSE06": -15, "DD-r²SCAN": -16, "r²SCAN": -16}}], "agreement_of_the_methods": "Each of the defect's volumes and slopes has 3 methods. Of the 11 that aren't close to zero, they agree on every sign, and their range is a median 2% of the largest size. They agree on the order of the charges' volumes.", "series_in_HSE06": {"hydrostatic_pressure": {"volume_change_%": [-1.5, 0.0, 1.5], "pressure_GPa": [2.26, 0.0, -2.11], "band_gap_eV": [1.805, 1.819, 1.834], "charge_0": {"change_in_formation_energy_meV": [-119, 0, 114], "mean_distance_from_H_to_its_1_nearest_C_Å": [1.214, 1.216, 1.218], "mean_distance_from_C_to_its_1_nearest_H_Å": [1.214, 1.216, 1.218]}, "charge_-1": {"change_in_formation_energy_meV": [-101, 0, 94], "mean_distance_from_C_to_its_3_nearest_B_Å": [1.63, 1.635, 1.639], "mean_distance_from_H_to_its_1_nearest_B_Å": [1.211, 1.208, 1.206]}, "(0/-1)_above_the_valence_band_eV": [1.211, 1.193, 1.173]}, "biaxial_strain_on_(0 0 1)_unless_another_is_named": {"strain_%": [-2.0, -1.0, 0.0, 1.0, 2.0], "stress_GPa": [-7.17, -3.45, 0.0, 3.2, 6.18], "volume_change_per_unit_strain": 1.52, "band_gap_eV": [1.548, 1.685, 1.819, 1.604, 1.396], "rise_of_the_valence_top_beyond_its_mean_slope_meV": [111, 53, 0, 99, 195], "what_spin–orbit_coupling_would_add_to_that_rise_meV": [-2, -1, 0, -34, -48], "charge_0": {"change_in_formation_energy_meV": [-252, -122, 0, 114, 220], "mean_distance_from_H_to_its_1_nearest_C_Å": [1.213, 1.214, 1.216, 1.217, 1.217], "mean_distance_from_C_to_its_1_nearest_H_Å": [1.213, 1.214, 1.216, 1.217, 1.217]}, "charge_-1": {"change_in_formation_energy_meV": [-335, -158, 0, -7, -24], "mean_distance_from_C_to_its_3_nearest_B_Å": [1.625, 1.63, 1.635, 1.639, 1.644], "mean_distance_from_H_to_its_1_nearest_B_Å": [1.212, 1.21, 1.208, 1.206, 1.203]}, "(0/-1)_above_the_valence_band_eV": [1.11, 1.157, 1.193, 1.072, 0.949]}, "uniaxial_stress_along_[1 1 0]_unless_another_is_named": {"strain_%": [-1.0, 0.0, 1.0], "stress_GPa": [-3.36, 0.0, 3.17], "volume_change_per_unit_strain": 0.75, "band_gap_eV": [1.709, 1.819, 1.705], "rise_of_the_valence_top_beyond_its_mean_slope_meV": [70, 0, 48], "what_spin–orbit_coupling_would_add_to_that_rise_meV": [-27, 0, -14], "charge_0": {"direction": ["[1 -1 0]", null, "[1 1 0]"], "change_in_formation_energy_meV": [-104, 0, 11], "mean_distance_from_H_to_its_1_nearest_C_Å": [1.218, 1.216, 1.219], "mean_distance_from_C_to_its_1_nearest_H_Å": [1.218, 1.216, 1.219]}, "charge_-1": {"direction": ["[1 1 0]", null, "[1 -1 0]"], "change_in_formation_energy_meV": [-197, 0, -80], "mean_distance_from_C_to_its_3_nearest_B_Å": [1.63, 1.635, 1.635], "mean_distance_from_H_to_its_1_nearest_B_Å": [1.208, 1.208, 1.206]}, "(0/-1)_above_the_valence_band_eV": [1.1, 1.193, 1.102]}}, "run_times": ["HSE06 relaxation and search for lower states of the perfect supercell, in the DFT code (256 atoms): 62 s on one H200.", "HSE06 relaxation and search for lower states, in the DFT code, 2 runs (257 atoms): 66 s each on one H100.", "HSE06 relaxations and searches for lower states under strain of the perfect supercell, in the DFT code, 4 runs (256 atoms): 101 to 193 s each on one H200.", "HSE06 relaxations and searches for lower states under strain, in the DFT code, 2 runs (257 atoms): 462 to 491 s each on one H100.", "DD-r²SCAN relaxation and search for lower states of the perfect supercell, in the DFT code (256 atoms): 87 s on one H200.", "DD-r²SCAN relaxation and search for lower states, in the DFT code, 2 runs (257 atoms): 76 to 81 s each on one H100.", "r²SCAN relaxation and search for lower states of the perfect supercell, in the DFT code (256 atoms): 246 s on 32 vCPUs (AMD EPYC).", "r²SCAN relaxation and search for lower states, in the DFT code, 2 runs (257 atoms): 160 to 437 s each on 32 vCPUs (AMD EPYC, Intel Xeon)."]}